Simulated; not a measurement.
{"property": "migration barrier, by several methods", "host": "Ga2O3", "host_structure": "β-phase", "defect": "vacancy of O", "charge": 2, "unpaired_electrons": 0, "definition": "One hop of an atom of O into the fully charged vacancy, over the shortest distance between two sites of that element (in r²SCAN's perfect crystal, 2.61 Å), counted from the lower of its two ends. It had one elastic band, and no other path or form was sought, so it needn't be the barrier to long-range diffusion. That charge needn't be the stable one. This hop joins a 3-fold and a 4-fold coordinated site. That element also has another sort of site, where the vacancy's energy isn't compared here.", "in_every_method": "The structures are r²SCAN's, in fixed supercells on the host's r²SCAN lattice, and the other methods' values are at those. A method shares the doubts of those that it builds on. There is no zero-point, thermal or spin–orbit term, and the two functionals have no added dispersion term. The supercells have no spin polarisation. A charged cell has a uniform background, and no correction, which would nearly cancel in a barrier.", "check_against_measurements": "The measured barriers were in cubic halides, LiH, MgO and SrTiO₃, and all but one were under 1 eV, so they say little of other oxides, nitrides or higher charges, whose errors may be several times as large.", "methods": [{"method": "r²SCAN", "program": "dft", "how": "Plane-wave PAW DFT at 520 eV, in 240 sites. The structures were relaxed with one mean-value k-point, and the value is from single points with 2×2×2 k-points.", "known_error": "It missed 18 measured barriers of vacancies in simple salts and oxides by 0.10 eV on average (at worst 0.34 too low).", "barrier_eV": 1.64, "energies_of_the_band's_images_as_relaxed_eV": [0.0, 0.98, 1.64, 1.29, 0.79, 0.55, 0.04]}, {"method": "HSE06", "program": "dft", "how": "r²SCAN's value, plus the change from r²SCAN to HSE06 in self-consistent single points, in 90 sites at 520 eV with 2×2×2 k-points.", "known_error": "It missed 18 measured barriers of vacancies in simple salts and oxides by 0.12 eV on average (at worst 0.38 too low).", "barrier_eV": 1.59}, {"method": "RPA+ on r²SCAN's orbitals", "program": "dft", "how": "r²SCAN's value, plus the change from r²SCAN to exact exchange with random-phase correlation and a local short-range correction, evaluated once on r²SCAN's orbitals. That is for the whole cell of 90 sites at 500 eV, without the cores' correlation, at the one k-point (½, ½, 0).", "known_error": "It missed 18 measured barriers of vacancies in simple salts and oxides by 0.09 eV on average (at worst 0.33 too low). Another k-point moved its change by up to 0.24 eV in a test with a small gap, and by 0.03 or less in four others.", "barrier_eV": 1.67, "each_run_with_its_scf": ["22.8 minutes on 32 vCPUs, with 23 GiB", "19.2 minutes on 32 vCPUs, with 23 GiB"]}, {"method": "RPA+ on HSE06's orbitals", "program": "dft", "how": "HSE06's value, plus the change from HSE06 to exact exchange with random-phase correlation and a local short-range correction, evaluated once on HSE06's orbitals. That is for the whole cell of 90 sites at 500 eV, without the cores' correlation, at the one k-point (½, ½, 0).", "known_error": "It missed 18 measured barriers of vacancies in simple salts and oxides by 0.09 eV on average (at worst 0.34 too low). Other k-points moved its change by up to 0.05 eV in five hops in Si and Ge.", "barrier_eV": 1.66, "each_run_with_its_scf": ["25.3 minutes on 32 vCPUs, with 33 GiB", "27.8 minutes on 32 vCPUs, with 33 GiB"]}, {"method": "CCSD(T) embedded in RPA+", "program": "dft", "how": "The value in RPA+ on HSE06's orbitals, plus the change when coupled cluster with singles, doubles and perturbative triples replaces it for 64 electrons on and around 3 O and 4 Ga, in the same cell and at the same k-point. It keeps about 8 to 11 virtual natural orbitals for each occupied one, with an MP2 correction for more. The rest of the crystal stays in RPA+.", "known_error": "It missed 18 measured barriers of vacancies in simple salts and oxides by 0.09 eV on average (at worst 0.34 too low). A larger region or more virtual orbitals moved it by up to 0.03 eV in five simple closed-shell hops.", "barrier_eV": 1.64, "each_run_with_its_scf_and_rpa": ["58.5 minutes on 32 vCPUs, with 37 GiB", "60.0 minutes on 32 vCPUs, with 36 GiB"]}], "warnings_in_those_runs": {"correlation_precision": "With these settings, the correlated method runs partly below double precision."}, "structures": {"about": "r²SCAN's places in the smaller cell, in Å, of the atoms near the change, at the minimum and then at the saddle, where like atoms are paired by nearness. A star marks CCSD(T)'s region.", "unit_cell_ang": [[0.0, 3.039, 0.0], [-1.386, 0.0, 5.64], [6.127, -1.519, 0.0]], "supercell_ang": [[0.0, -9.117, 0.0], [7.513, -4.558, -5.64], [10.869, 0.0, 5.64]], "atoms": ["O* 0.00 0.00 0.00 → -0.12 0.00 1.09", "Ga* -0.26 -1.66 0.93 → -0.39 -1.73 1.11", "Ga* -0.26 1.66 0.93 → -0.39 1.73 1.11", "Ga* -0.40 0.00 -1.83 → -0.64 0.00 -2.35", "O* 1.51 -1.43 1.78 → 1.67 -1.58 1.84", "O* 1.51 1.43 1.79 → 1.67 1.59 1.84", "Ga* 1.62 0.00 3.23 → 1.57 0.00 3.10", "O -2.15 1.53 0.77 → -2.26 1.58 0.73", "O -2.15 -1.53 0.77 → -2.26 -1.58 0.73", "O -1.39 -1.52 -2.10 → -1.43 -1.54 -2.01", "O -1.39 1.52 -2.10 → -1.43 1.54 -2.01", "Ga -3.15 0.00 0.50 → -3.16 0.00 0.50", "O 0.15 -3.12 -0.14 → 0.12 -3.09 -0.08", "O 0.15 3.12 -0.14 → 0.12 3.09 -0.08", "O 2.43 1.51 -1.30 → 2.42 1.51 -1.28", "O 2.43 -1.51 -1.30 → 2.42 -1.51 -1.28", "O 0.92 0.00 -3.14 → 0.92 0.00 -3.20"]}, "run_times": ["r²SCAN relaxation of the crystal, in the DFT code (10 atoms): 24 s on 16 vCPUs (AMD EPYC).", "r²SCAN relaxation, in the DFT code, 4 runs (89 to 239 atoms): 22 to 104 s each on 16 vCPUs (AMD EPYC).", "r²SCAN elastic band, in the DFT code, 2 runs (89 to 239 atoms): 43 to 282 s each on 32 vCPUs (AMD EPYC).", "r²SCAN single point, in the DFT code, 4 runs (89 to 239 atoms): 18 to 161 s each on 16 vCPUs (AMD EPYC, Intel Xeon).", "HSE06 single point, in the DFT code, 2 runs (89 atoms): 107 to 153 s each on 16 vCPUs (AMD EPYC, Intel Xeon).", "RPA+ single point on r²SCAN's orbitals, in the DFT code, 2 runs (89 atoms): 1,155 to 1,367 s each on 32 vCPUs (AMD EPYC).", "RPA+ single point on HSE06's orbitals, in the DFT code, 2 runs (89 atoms): 1,519 to 1,670 s each on 32 vCPUs (AMD EPYC).", "CCSD(T) within RPA+ single point on HSE06's orbitals, in the DFT code, 2 runs (89 atoms): 3,514 to 3,603 s each on 32 vCPUs (AMD EPYC)."]}